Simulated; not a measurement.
{"formula": "Fr2RhO3", "space_group": "Cmcm", "property": "a calculation that gave no result", "of": {"calculation": "magnetocrystalline anisotropy", "settings": {"functional": "r2SCAN", "self-consistent": false}}, "method": {"name": "magnetocrystalline anisotropy, for the crystal as relaxed in r²SCAN+rVV10", "program": "dft"}, "notes": ["The remaining notes are on the crystal's structure and ground state.", "Nearly all the compounds of Fr from which the hull is built are copies of like elements' compounds, so a missing competing phase is likelier than usual.", "Without a U, the gap in r²SCAN+rVV10 of a compound with moments on an open d shell can be several times too narrow.", "The magnetic orders were compared without spin–orbit coupling, which is strong on Rh, and can change which is lowest.", "r²SCAN+rVV10 can choose the wrong magnetic order, or give one to a crystal that really has none."], "caution": "The crystal's structure or ground state is in some doubt; see the notes after the results.", "structure": {"cell": {"a": 6.753, "b": 12.026, "c": 8.282}, "sites": [["Fr", "4a", 0, 0, 0], ["Fr", "4c", 0, 0.3284, 0.25], ["Rh", "4c", 0, 0.6672, 0.25], ["O", "4c", 0, 0.8176, 0.25], ["O", "8g", 0.2366, 0.6059, 0.25]], "relaxed_in": "r²SCAN+rVV10", "starting_structure": "a guess, made by putting other elements into another crystal's structure, with its cell estimated from like compounds, by learned potentials and a fit to DFT's volumes"}, "ground_state": {"method": "r²SCAN+rVV10", "program": "dft", "energy_above_hull_meV_per_atom": 70, "magnetic_order": "antiferromagnetic", "kind_of_order_is_decided_in_this_method": false}, "notes_on_the_results": {"notes": ["The anisotropy is not settled, since the spins' response to spin–orbit coupling could not be solved in second variation. Self-consistent runs, which don't need that response, weren't made.", "The remaining notes are on the crystal's structure and ground state.", "The crystal's relaxation began in space group P6_3/mmc with 12 atoms in the primitive cell, and didn't keep that symmetry.", "Against the structure on which the magnetic orders were first compared, the lowest one's relaxation strains the crystal by up to 1.8% and shifts atoms by up to 0.19 Å."]}, "run_times": {"this_calculation": ["r²SCAN single point with force-theorem magnetic anisotropy, stopped by an error (24 atoms, 24 k-points, spin-polarised): 2.4 min on 16 vCPUs (AMD EPYC).", "r²SCAN single point (24 atoms, 24 k-points, spin-polarised): 46 s on 16 vCPUs (AMD EPYC).", "pymatgen, Ewald sums of magnetic dipoles: 1 s on 4 vCPUs (AMD EPYC).", "Together these used 50 vCPU-minutes."]}}